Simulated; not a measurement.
{"series": "added X (8.6 per nm², or 3/4 for each (1×1) cell of the unreconstructed face), on a monolayer of MoS₂", "what_changes": "the halogen X", "about": "These values are gathered from the members' own records, and the series may have further members that aren't given here. A pair of members is compared in the methods that have both. The methods disagree on it if two put it in opposite orders, each by more than any stated margin, and it's otherwise too close to tell if one is within that margin. Signs are counted likewise. A percentage is null where the mean size is within the margin. Agreement between methods doesn't show that they're right.", "quantities": [{"quantity": "the mean energy of 1/2 X₂(g) → X(surface), in eV", "methods_and_checks": ["r²SCAN+rVV10, on the lowest structures that a search on learned potentials and DFT's relaxations found. A mean or a change counts from the starting surface. RPBE, rev-vdW-DF2 and HSE06 are single points on the r²SCAN+rVV10 structures and lattice, and of those only rev-vdW-DF2 has dispersion. The cell keeps the untreated lattice, so a modified layer can be strained. Energies have no zero-point, thermal or spin–orbit terms, and none is a barrier. These values haven't been checked against measurements."], "agreement": {"margin": 0.03, "all methods": {"on_each_pair's_order": {"agree": 1, "disagree": 0}}, "RPBE against r²SCAN+rVV10": {"on_each_pair's_order": {"agree": 1, "disagree": 0}, "mean_difference": 0.31, "mean_absolute_difference_as_percent_of_the_mean_size": 31.2}, "rev-vdW-DF2 against r²SCAN+rVV10": {"on_each_pair's_order": {"agree": 1, "disagree": 0}, "mean_difference": 0.095, "mean_absolute_difference_as_percent_of_the_mean_size": 9.5}, "HSE06 against r²SCAN+rVV10": {"on_each_pair's_order": {"agree": 1, "disagree": 0}, "mean_difference": 0.29, "mean_absolute_difference_as_percent_of_the_mean_size": 29.1}}}, {"quantity": "the rise of the vacuum level over the slab's inside, in eV", "methods_and_checks": ["r²SCAN+rVV10, on the lowest structures that a search on learned potentials and DFT's relaxations found. A mean or a change counts from the starting surface. RPBE, rev-vdW-DF2 and HSE06 are single points on the r²SCAN+rVV10 structures and lattice, and of those only rev-vdW-DF2 has dispersion. The cell keeps the untreated lattice, so a modified layer can be strained. Energies have no zero-point, thermal or spin–orbit terms, and none is a barrier. These values haven't been checked against measurements. A rebuilt layer's shift of levels depends on the structure that its search ended in, which all the methods share. In 76 such layers a second search moved it by a mean 22% (0.24 eV) in r²SCAN+rVV10, and by up to 2 eV, with a change of sign. It moved 78 plain overlayers' shifts by a mean 4%, and seven of those by 0.05 to 0.5 eV."], "agreement": {"margin": 0.03, "all methods": {"on_each_pair's_order": {"agree": 1, "disagree": 0}}, "RPBE against r²SCAN+rVV10": {"on_each_pair's_order": {"agree": 1, "disagree": 0}, "mean_difference": 0.035, "mean_absolute_difference_as_percent_of_the_mean_size": 7.2}, "rev-vdW-DF2 against r²SCAN+rVV10": {"on_each_pair's_order": {"agree": 1, "disagree": 0}, "mean_difference": -0.01, "mean_absolute_difference_as_percent_of_the_mean_size": 8.2}, "HSE06 against r²SCAN+rVV10": {"on_each_pair's_order": {"agree": 1, "disagree": 0}, "mean_difference": 0.065, "mean_absolute_difference_as_percent_of_the_mean_size": 13.4}}}]}